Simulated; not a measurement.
{"formula": "Y2CuP2O", "space_group": "C2/m", "property": "orbital make-up of the electronic states", "method": {"name": "r²SCAN, with Löwdin's projections of the states", "program": "our DFT code", "known_error": "In our tests on 61 crystals, our DFT code and VASP agreed within 0.05 eV on a centre and 1 point on a share nine times in ten, but another choice of orbitals often changes a share by 10 to 60% of itself, and typically moves a centre by 0.1 eV, or by 0.3 for an early metal's d and 0.7 for a metal's p."}, "notes": ["Our DFT code projects the states on free atoms' orbitals, made orthogonal by Löwdin's method, and our own script averages over energy, so counts and shares are approximate.", "A shell's centre is the mean energy of the middle 80% of its filled states, over all its element's atoms, and its marks are the means around their 10% and 90% points. Its count includes its share of the bonds, so a formally empty shell has one too.", "What a shell has below the lowest energy that is counted, as in the 2s bands of N, O and F, is left out, so its count can be short.", "Energies are from the valence-band top, and states are counted down to −12 eV. A shell may have gaps between its marks, so its centre is a mean and needn't be a level. Weight in a distant band can pull a mark far out, and the centre too.", "The shares of the highest filled and the lowest empty state are means over any states that are degenerate with them. Those within 0.3 eV can differ, since a flatter band nearby can outweigh that state.", "The rest of the states lies in shells that aren't named, such as most elements' outer s, or in no orbital, as between the atoms. Most metals' empty p shells aren't projected on, so their neighbours' counts and shares take in part of that weight.", "The d shell of Y is wide enough to take in part of the neighbours' states, so its weight in the filled states can be too high.", "The remaining notes are on the crystal's structure and ground state.", "r²SCAN puts Cu's and Ag's filled d levels too high, so such a compound's gap is typically 0.6 to 1.1 eV too narrow, and can close."], "caution": "The crystal's structure or ground state is in some doubt; see the notes after the results.", "values": {"filled_shells": {"Y 4d": {"electrons_per_atom": 1.7, "centre_eV": -4.03, "lower_mark_eV": -8.1, "upper_mark_eV": -1.3}, "Cu 3d": {"electrons_per_atom": 9.7, "centre_eV": -3.48, "lower_mark_eV": -4.7, "upper_mark_eV": -2.0}, "P 3p": {"electrons_per_atom": 3.9, "centre_eV": -3.48, "lower_mark_eV": -5.8, "upper_mark_eV": -1.1}, "O 2p": {"electrons_per_atom": 4.9, "centre_eV": -4.97, "lower_mark_eV": -5.9, "upper_mark_eV": -3.7}}, "shares_within_0.3_eV_of_the_valence_band_top_percent": {"P 3p": 60, "Cu 3d": 18, "Y 4d": 15, "O 2p": 2, "the rest": 5}, "shares_within_0.3_eV_of_the_conduction_band_bottom_percent": {"Y 4d": 60, "P 3p": 18, "Cu 3d": 7, "O 2p": 1, "the rest": 14}, "shares_of_the_highest_filled_state_percent": {"P 3p": 72, "Cu 3d": 19, "Y 4d": 6, "O 2p": 1, "the rest": 2}, "shares_of_the_lowest_empty_state_percent": {"Y 4d": 68, "P 3p": 11, "Cu 3d": 6, "O 2p": 1, "the rest": 14}}, "structure": {"cell": {"a": 14.441, "b": 3.992, "c": 10.129, "beta": 134.25}, "sites": [["Y", "4i", 0.1234, 0, 0.4422], ["Y", "4i", 0.175, 0, 0.1419], ["Cu", "4i", 0.3578, 0, 0.1116], ["P", "4i", 0.1497, 0, 0.7684], ["P", "4i", 0.4725, 0, 0.8656], ["O", "4i", 0.2848, 0, 0.439]], "relaxed_in": "r²SCAN", "starting_structure": "a guess, made by putting other elements into a known structure and scaling its cell"}, "ground_state": {"method": "r²SCAN", "program": "our DFT code", "energy_above_hull_meV_per_atom": 34, "magnetic_order": "none"}, "notes_on_the_results": {"notes": ["The remaining notes are on the crystal's structure and ground state.", "The crystal's relaxation moved far from the starting structure."]}, "run_times": {"this_property": ["Our DFT code, r²SCAN single point with density of states (12 atoms, 8×8×8 k-mesh, 15×15×15 k-mesh for the density of states): 88 s on 16 vCPUs (AMD EPYC)."]}}